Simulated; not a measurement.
{"formula": "Sr6Ir(CN2)2N3", "space_group": "P2_12_12", "property": "magnetic ground state among collinear orders", "method": {"name": "r²SCAN", "program": "dft", "known_error": "On insulators without a U in our tests, it told rightly whether a magnet has a net moment or is an antiferromagnet in 124 of 135, missed measured ordered moments by 0.4 μB on average, and gave an order to 9 of 22 that really have none. Its competing phases and elements may have used one too. Put on one zero, their energies agreed within 0.13 meV per atom in nine of ten, but about one magnetic run in fifty ended in another state."}, "notes": ["The moments are spins alone, and a site's is that within a sphere whose radius is about 0.4 of its atom's shortest bond.", "A label such as N4 counts that element's sites, in the structure's order.", "The values with spin–orbit coupling rest on a further run, with no atom moved and the spins started along c. All the others leave it out.", "With spin–orbit coupling a gap in r²SCAN is usually too narrow, so it needn't be nearer the real one than the gap without.", "The magnetic orders were compared without spin–orbit coupling, which is strong on Ir, and can change which is lowest."], "caution": "Some of these results are doubtful; see the notes after them.", "values": {"magnetic_order": "antiferromagnetic", "kind_of_order_is_decided_in_this_method": true, "net_moment_μB_per_formula_unit": 0.0, "site_moments_μB": {"Ir": [0.68, -0.68], "N4": [0.27, -0.27]}, "with_spin_orbit": {"sizes_of_spin_moments_μB": {"Ir": 0.65, "N": {"from": 0.0, "to": 0.26}}}, "without_it_on_the_same_k_points": {"sizes_of_spin_moments_μB": {"Ir": 0.68, "N": {"from": 0.0, "to": 0.27}}}, "list_of_orders": [{"order": "the ground state's order (spins opposed in all of the Ir–Ir pairs at 3.87 Å and none at 8.85 Å)", "energy_meV_per_magnetic_atom": -30}, {"order": "spins opposed in all of the Ir–Ir pairs at 3.87 Å and half at 8.85 Å", "energy_meV_per_magnetic_atom": -29}, {"order": "spins opposed in all of the Ir–Ir pairs at 3.87 Å and all at 8.85 Å", "energy_meV_per_magnetic_atom": -29}, {"order": "spins opposed in none of the Ir–Ir pairs at 3.87 Å and half at 8.85 Å", "energy_meV_per_magnetic_atom": -1.5}, {"order": "parallel spins", "energy_meV_per_magnetic_atom": 0}]}, "structure": {"cell": {"a": 9.947, "b": 14.644, "c": 3.866}, "sites": [["Sr", "4c", 0.0698, 0.3898, 0.4423], ["Sr", "4c", 0.0938, 0.836, 0.9918], ["Sr", "4c", 0.2444, 0.5591, 0.9437], ["Ir", "2a", 0, 0, 0.5196], ["C", "4c", 0.2287, 0.2212, 0.6825], ["N", "2b", 0, 0.5, 0.9366], ["N", "4c", 0.1348, 0.2483, 0.8619], ["N", "4c", 0.1691, 0.6948, 0.4689], ["N", "4c", 0.1772, 0.9444, 0.5266]], "relaxed_in": "r²SCAN", "starting_structure": "a guess, made by putting other elements into another crystal's structure, and relaxing or resizing it with learned potentials"}, "ground_state": {"method": "r²SCAN", "program": "dft", "energy_above_hull_meV_per_atom": 0}, "notes_on_the_results": {"notes": ["By their coarse meshes of k-points, the list's energies can be several meV off.", "Spins are opposed in all of the Ir–Ir pairs at 3.87 Å. The spins form alternating (001) layers, 3.9 Å apart.", "This is the lowest state found from seven collinear starts. The list's distances and energies, per Ir, are from rougher runs with fewer k-points, on the structure relaxed from parallel spins. With the two compared states relaxed and with the full k-points, this state lies 30 meV per Ir below parallel spins. The list leaves out further states, from −0.2 up.", "The ground state's band edges weren't searched for again with spin–orbit coupling, so its gap with that may be too wide.", "Without a U, the gap in r²SCAN of a compound with moments on an open d shell can be several times too narrow."]}}